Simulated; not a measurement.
{"formula": "Cs3Cm(PO4)2", "space_group": "P-3m1", "property": "altermagnetism and spin splitting", "method": {"name": "r²SCAN", "program": "dft", "known_error": "Its classing of a given order agreed with a second analysis for all 137 antiferromagnets in our tests, so it is as sure as the calculated order and structure."}, "notes": ["These values belong to the calculated collinear order, which may well not be the real one, and another order would have others.", "The values leave out spin–orbit coupling.", "The remaining notes are on the crystal's structure and ground state.", "Nearly all the compounds of Cm from which the hull is built are copies of like elements' compounds, so a missing competing phase is likelier than usual.", "The gap in r²SCAN is typically 20 to 30% too narrow, by our tests.", "With spin–orbit coupling a gap in r²SCAN is usually too narrow, so it needn't be nearer the real one than the gap without.", "r²SCAN can choose the wrong magnetic order, or give one to a crystal that really has none."], "caution": "The crystal's structure or ground state is in some doubt; see the notes after the results.", "values": {"is_altermagnet": false, "largest_spin_moment_within_a_sphere_μB": 6.42}, "structure": {"cell": {"a": 5.875, "c": 8.607}, "sites": [["Cs", "1a", 0, 0, 0], ["Cs", "2d", "1/3", "2/3", 0.2323], ["Cm", "1b", 0, 0, 0.5], ["P", "2d", "1/3", "2/3", 0.7159], ["O", "2d", "1/3", "2/3", 0.8929], ["O", "6i", 0.1896, 0.8104, 0.6546]], "relaxed_in": "r²SCAN", "starting_structure": "a guess, made by putting other elements into another crystal's structure, with its cell estimated from like compounds, by learned potentials and a fit to DFT's volumes"}, "ground_state": {"method": "r²SCAN", "program": "dft", "energy_above_hull_meV_per_atom": 0, "magnetic_order": "antiferromagnetic", "kind_of_order_is_decided_in_this_method": false}, "notes_on_the_results": {"notes": ["In the calculated order, spins are opposed in 2/3 of the Cm–Cm pairs at 5.87 Å. The real crystal's pattern can be another.", "It isn't an altermagnet, since a translation takes one spin's atoms to the other's, which makes the two spins' bands the same at every k-point. None of the orders that were searched is one.", "The remaining notes are on the crystal's structure and ground state.", "The magnetic order is undecided, since the lowest states are too close to rank with confidence.", "The gap depends on the order: in r²SCAN and on the same k-points, another state, with a net moment of 7.0 μB per formula unit, has a gap that is 0.08 eV narrower."]}}